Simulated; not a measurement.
{"property": "energy of slip along a plane", "host": "SiC", "host_structure": "wurtzite", "slip": "slip by 1/3[-1 2 -1 0] on (1 0 -1 0)", "series": ["The slip by 1/3[-1 2 -1 0] on (1 0 -1 0) in wurtzite crystals", "Slip in wurtzite SiC"], "definition": "It's the generalised stacking-fault energy: the excess over the perfect crystal, for each unit of area, as the crystal above a plane slips on that below. Its highest value is the unstable fault energy, and isn't a dislocation's Peierls barrier. On the straight path the atoms and the cell relax only along the normal. Its second half mirrors its first. No atom relaxes along the vector, and the plane keeps its smallest cell, so a lower route may exist. Where the plane has unlike gaps between its layers of atoms, the curve is for one of them, which the structure shows.", "method": "r²SCAN, with plane waves and PAW, in a leaning periodic cell of 32 atoms with no vacuum, and one slip plane in its 21 Å. The learned potential PET-MAD mapped 121 shifts, up to 1.1 Å to either side of the straight path. It found no route over 4% lower, and r²SCAN's top fell by under 2% when it was shaken and freed sideways. The plane waves faded out smoothly about a cutoff of 390 eV, with Gaussian smearing of 0.05 eV, and energies are taken to zero width. It was relaxed on 9×6×1 (generalised) k-points, and its energy is on 15×9×1 (generalised). The DFT code's search for lower electronic states ran on each final structure, and included magnetic ones. HSE06, PBEsol and LDA repeated the highest points as single points on r²SCAN's structures, at 390, 390 and 390 eV. The structures were scaled by 1.000 for PBEsol and 0.994 for LDA, which brings the pure host to that functional's own volume. HSE06 took the coarser mesh, and its energies add r²SCAN's change from that to the finer one. There is no spin–orbit coupling, and no vibration or temperature. Neighbours are listed out to 2.30 Å, or to 1.22 times the nearest one's distance if that is more.", "known_errors": "The energy of slip hasn't been checked against measurements. Cells half as long again moved six curves' tops by 0.3% on average. A search on a wider grid, with about four times the points, found no lower unbroken path for any of 20 curves drawn at random.", "geometry_r2SCAN": {"vector_in_the_printed_cells_ang": [-3.075, 0.0, 0.0], "its_length_ang": 3.075, "gap_between_the_atomic_planes_ang": 1.776}, "straight_path": {"highest_energy_mJ_per_m2": {"r2SCAN": 4264, "HSE06": 4346, "PBEsol": 3847, "LDA": 3970}, "agreement": "The methods agree on the sign. They span 499, or 12% of their mean size.", "its_share_of_the_vector": 0.5, "steepest_slope_r2SCAN_GPa": 45.34, "curve_r2SCAN": {"share_of_the_vector": [0.083, 0.167, 0.25, 0.333, 0.417, 0.5], "energy_mJ_per_m2": [233, 910, 1933, 3073, 3952, 4264], "restoring_stress_GPa": [18.05, 34.12, 44.3, 42.1, 24.24, 0.0], "expansion_along_the_normal_ang": [0.01, 0.03, 0.07, 0.12, 0.18, 0.21], "gap_on_the_mesh_eV": [2.79, 2.62, 1.97, 1.42, 1.19, 1.24], "shortest_distance_across_the_plane_ang": ["C–Si 1.90", "C–Si 1.94", "Si–C 2.03", "Si–C 2.16", "Si–C 2.34", "C–Si 2.52"]}, "at_the_highest_point_r2SCAN": {"on_the_coarser_mesh_mJ_per_m2": 4264, "nearest_inequivalent_atoms": [{"element": "Si", "height_ang": -1.86, "neighbours_ang": "3 C at 1.896, 1 C at 1.900", "bader_charge_e": 2.87}, {"element": "C", "height_ang": -0.95, "neighbours_ang": "3 Si at 1.896", "bader_charge_e": -2.61}, {"element": "C", "height_ang": 0.93, "neighbours_ang": "3 Si at 1.896", "bader_charge_e": -2.62}, {"element": "Si", "height_ang": 0.95, "neighbours_ang": "1 C at 1.897, 2 C at 1.902", "bader_charge_e": 2.58}, {"element": "Si", "height_ang": 1.84, "neighbours_ang": "3 C at 1.896, 1 C at 1.900", "bader_charge_e": 2.87}, {"element": "C", "height_ang": 1.88, "neighbours_ang": "1 Si at 1.883, 3 Si at 1.901", "bader_charge_e": -2.84}], "cell_ang": [[3.075, 0.0, 0.0], [0.0, 5.048, 0.0], [-1.538, 0.0, 21.513]], "atoms_ang": ["Si 0.000 5.045 0.786", "C 0.000 3.148 0.784", "Si 1.538 2.521 1.671", "C 1.538 0.624 1.674", "Si 1.538 5.045 3.451", "C 1.538 3.148 3.446", "Si 0.000 2.521 4.332", "C 0.000 0.624 4.340", "Si 0.000 5.045 6.120", "C 0.000 3.148 6.106", "Si 1.538 2.521 6.988", "C 1.538 0.624 7.010", "Si 1.538 5.045 8.804", "C 1.538 3.148 8.764", "Si 0.000 2.521 9.692", "C 0.000 0.624 9.716", "Si 1.538 5.045 11.615", "C 1.538 3.148 11.591", "Si 0.000 2.521 12.503", "C 0.000 0.624 12.543", "Si 0.000 5.045 14.319", "C 0.000 3.148 14.297", "Si 1.538 2.521 15.187", "C 1.538 0.624 15.201", "Si 1.538 5.045 16.975", "C 1.538 3.148 16.967", "Si 0.000 2.521 17.856", "C 0.000 0.624 17.861", "Si 0.000 5.045 19.636", "C 0.000 3.148 19.633", "Si 1.538 2.521 20.521", "C 1.538 0.624 20.523"]}}, "perfect_crystal_r2SCAN": {"space_group": "P6_3mc (186)", "unstrained_cell_to_which_the_indices_refer": {"a_ang": 3.075, "b_ang": 3.075, "c_ang": 5.048, "alpha": 90.0, "beta": 90.0, "gamma": 120.0}, "bulk_modulus_at_fixed_shape_and_sites_GPa": 227, "unstrained_gap_eV": 2.66, "atoms": [{"element": "Si", "neighbours_ang": "3 C at 1.883, 1 C at 1.897", "bader_charge_e": 2.9}, {"element": "C", "neighbours_ang": "3 Si at 1.883, 1 Si at 1.897", "bader_charge_e": -2.9}]}, "run_times": ["r²SCAN relaxation of the perfect crystal, in the DFT code (4 atoms): 8 s on 8 vCPUs (AMD EPYC).", "a search of paths of slip on the learned potential PET-MAD (20 atoms): 37 s on 16 vCPUs (AMD EPYC).", "r²SCAN single points of the perfect crystal, in the DFT code (32 atoms): 94 s on 8 vCPUs (AMD EPYC 9755).", "r²SCAN relaxations and single points along a slip, in the DFT code, 7 runs (32 atoms): 50 to 158 s each on 16 vCPUs (AMD EPYC, Intel Xeon, Intel Xeon 6975P-C, Intel Xeon Platinum 8375C, Intel Xeon Platinum 8488C).", "HSE06 single points on r²SCAN's structures, in the DFT code (32 atoms): 188 s on 16 vCPUs (AMD EPYC 9755).", "PBEsol search for the perfect crystal's volume, in the DFT code (4 atoms): 11 s on 8 vCPUs (Intel Xeon).", "PBEsol single points on r²SCAN's structures, in the DFT code (32 atoms): 67 s on 16 vCPUs (AMD EPYC).", "LDA search for the perfect crystal's volume, in the DFT code (4 atoms): 10 s on 8 vCPUs (Intel Xeon).", "LDA single points on r²SCAN's structures, in the DFT code (32 atoms): 51 s on 16 vCPUs (Intel Xeon)."]}